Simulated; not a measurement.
{"formula": "CaScGe2", "space_group": "Amm2", "property": "plasma frequency and Fermi velocity", "method": {"name": "r²SCAN", "program": "The DFT code and BoltzTraP2 26.3.1", "known_error": "In our tests on 28 metals, its plasma frequencies missed the measured ones by 13% in the median and were mostly too high, most of all in the magnets Fe and FeSn, at 1.7 and 2.6 times the measured."}, "notes": ["BoltzTraP2 interpolated the bands from 385 irreducible k-points. The sums over the Fermi surface are at 300 K, without spin–orbit coupling. The plasma frequency is Drude's, unscreened. All electrons are taken to have one mean free path λ, which isn't calculated. Correlations that make electrons heavier are left out."], "values": {"plasma_frequency_eV": 3.33, "rms_fermi_velocity_1e5_m_per_s": 3.99, "resistivity_times_mean_free_path_1e-16_ohm_m2": 18.9, "lowest_plasma_frequency_eV": 1.67, "highest_plasma_frequency_eV": 4.79, "resistivity_times_mean_free_path_along_best_axis_1e-16_ohm_m2": 9.29, "resistivity_times_mean_free_path_along_worst_axis_1e-16_ohm_m2": 66.5}, "structure": {"cell": {"a": 3.853, "b": 4.249, "c": 10.546}, "sites": [["Ca", "2a", 0, 0, 0], ["Sc", "2b", 0.5, 0, 0.2727], ["Ge", "2a", 0, 0, 0.7271], ["Ge", "2b", 0.5, 0, 0.5644]], "relaxed_in": "r²SCAN", "starting_structure": "a guess, made by putting other elements into a known structure and scaling its cell"}, "ground_state": {"method": "r²SCAN", "program": "dft", "energy_above_hull_meV_per_atom": 104, "magnetic_order": "none"}, "notes_on_the_results": {"notes": ["The plasma frequency is 4.79 eV along a, 2.72 along c and 1.67 along b, with a root mean square of 3.33. On their own k-mesh, these sums have 0.58 states per eV and atom at the Fermi level.", "The resistivity times λ is 9.29 × 10⁻¹⁶ Ω m² along a, 27.6 along c and 66.5 along b, with a harmonic mean of 18.9."]}, "run_times": {"this_property": ["r²SCAN single point with band energies, 3 runs (4 atoms, 480 k-points): from 12 s (bands at 385 k-points) to 26 s (bands at 320 k-points) on 4 vCPUs (AMD EPYC), summing to 56 s.", "BoltzTraP2, band interpolation and Boltzmann transport, 2 runs (4 atoms, 3 bands): 3 s (161 irreducible k-points) and 3 s (385 irreducible k-points) on 4 vCPUs (AMD EPYC).", "Together these used 4.1 vCPU-minutes."]}}